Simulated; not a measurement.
{"formula": "VBr3F6", "space_group": "P-1", "property": "Bader charges", "method": {"name": "r²SCAN+rVV10, with Bader's analysis of the density", "program": "our DFT code", "known_error": "In our tests on over 100 crystals, our DFT code's and VASP's mean charges of an element differed by 0.01 e in the median, and by about 0.3 e at most, in perchlorates, where our DFT code's match a calculation with all the electrons."}, "notes": ["Sites are numbered by element in the order of the structure's list, and are given only where an element's atoms differ by 0.05 e or more.", "A Bader charge is not an oxidation state: in a salt it's usually smaller, and in an alloy it also counts how the atoms share the space.", "Our own script averages the atoms' charges, and gives any maximum of the density on a bond between two like atoms of a non-metal or metalloid to those atoms."], "caution": "The crystal's structure or ground state is in some doubt; see the notes after the results.", "structure": {"cell": {"a": 5.302, "b": 7.586, "c": 9.647, "alpha": 89.27, "beta": 79.73, "gamma": 79.75}, "sites": [["V", "2i", 0.0487, 0.2373, 0.1975], ["Br", "2i", 0.3123, 0.2315, 0.5302], ["Br", "2i", 0.3251, 0.1806, 0.769], ["Br", "2i", 0.4019, 0.6343, 0.1777], ["F", "2i", 0.0176, 0.0328, 0.2846], ["F", "2i", 0.1674, 0.6411, 0.6632], ["F", "2i", 0.1948, 0.7784, 0.898], ["F", "2i", 0.1078, 0.4468, 0.1175], ["F", "2i", 0.2902, 0.1219, 0.0623], ["F", "2i", 0.3172, 0.2538, 0.2941]], "relaxed_in": "r²SCAN+rVV10", "starting_structure": "a guess, made by putting other elements into another crystal's structure, and relaxing or resizing it with learned potentials"}, "values": {"mean_charges_e": {"V": 2.62, "Br": 0.28, "F": -0.58}, "charges_of_unlike_sites_e": {"Br1": 0.25, "Br2": 0.38, "Br3": 0.23, "F1": -0.59, "F2": -0.56, "F3": -0.54, "F4": -0.6, "F5": -0.58, "F6": -0.61}, "mean_basin_volumes_Å3": {"V": 5.7, "Br": 29.8, "F": 14.8}}, "ground_state": {"method": "r²SCAN+rVV10", "program": "our DFT code", "energy_above_hull_meV_per_atom": 4, "magnetic_order": "none"}, "notes_on_the_results": {"notes": ["The basins leave out 2% of the cell, where the density is under 0.001 electrons per bohr³.", "The remaining notes are on the crystal's structure and ground state.", "The crystal's relaxation moved far from the starting structure.", "In our tests on crystals of molecules, so narrow a gap in r²SCAN+rVV10 was typically 25 to 40% narrower than HSE06's."]}, "run_times": {"this_property": ["Our DFT code, r²SCAN+rVV10 single point with Bader charges (20 atoms, 112 k-points): 35 s on 16 vCPUs (Intel Xeon)."]}}